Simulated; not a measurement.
{"material": "C2/m Ta₂Te₃(20-1) on P4₂/mnm MgH₂(101)", "family": "metals on semiconductors and insulators", "design": {"substrate": "MgH2", "film": "Ta2Te3", "fit": 1}, "method": "One abrupt interface between two stoichiometric slabs in vacuum, at 0 K, with the film strained to the substrate. Each crystal was relaxed beforehand in r²SCAN+rVV10 in VASP. The learned potential PET-MAD ranked its faces and endings, and with D3 chose the arrangement, and but for a ferromagnet set the film's thinning and inner displacements and each slab's far face, which DFT holds as they are. r²SCAN+rVV10 in our DFT code (PAW, 480 eV, dipole correction) relaxed up to 6 Å on each side of the interface, and the same atoms of each slab alone, for up to three pairs of endings. The values are those of the pair with the highest work of separation less what its two cuts cost in the potential. Band edges are those of the unstrained bulk crystals in HSE06, plus any spin–orbit shift from r²SCAN in VASP, lined up by the atoms' potentials in each slab's middle, and followed to the interface along any field there.", "check_against_measurements": {"summary": "The barriers were compared with published measurements on 249 pairs, whatever face was measured and with a pair's two barriers related by its measured gap, and were 0.45 eV off for electrons and 0.53 for holes (root mean square), with the largest misses on wide gaps. Their differences between two substrates under one metal beat predicting none, though for electrons only narrowly without the gaps of over 5 eV, but those between two metals on one substrate didn't: they were 0.44 eV off against 0.38, though 70% of those measured at 0.2 eV or more had the right sign. The works were compared with those of 62 pairs, mostly from liquid drops on ceramics or glass and then raised by 28% (the median by which the solid metals' calculated surface energies exceed their liquids' measured surface tensions), and were 0.76 J/m² too high on average, most of all on nitrides, SiC and diamond, and their differences were worse than predicting none (1.04 against 0.54 J/m²). The dipole is unchecked. Where two metals' barriers were calculated to differ by 0.65 eV or more, the measured difference was typically a third of that, so a ranking of metals is the calculation's, and may not hold in real contacts. The 25 electron barriers that were calculated at 0.6 eV or less, with 1.5 eV or more for holes, were 0.5 eV too low on average. About a fifth of the library was added after this comparison: most of its magnets, ordered alloys and semimetals, every crystal of over 24 atoms, and those with Pr, Nd or a noble gas. Eleven electron barriers with those metals, seven of them Cr's, were then 0.77 eV off, or 0.43 without Cr on BN, which was 2.2 eV too low. Three more were stopped unfinished.", "properties": {"electron barrier": {"bar": "missed, with an error in a change of substrate of 0.63 eV, against a bar of 0.40 and 1.31 for predicting no change", "least_change_taken_as_resolved": "0.65 eV"}, "hole barrier": {"bar": "missed, with an error in a change of substrate of 0.80 eV, against a bar of 0.40 and 1.71 for predicting no change", "least_change_taken_as_resolved": "0.8 eV"}}, "failed": {"a barrier's change between two metals on one substrate": "an error of 0.44 eV, against a bar of 0.40 and 0.38 for predicting no change", "work of separation": "an error in a change of 1.04 J/m², against a bar of 0.45 and 0.54 for predicting no change"}}, "known_limit": "Against measurements of liquid metals on crystals with a gap, this method's works of separation did worse than predicting no change. They are those of ideal, clean faces, and can be many times the measured ones, above all on diamond, SiC and nitrides.", "warnings": ["Nothing tests whether the two crystals would react, or whether this interface could be grown. Other faces, endings or oxygen contents can give very different values."], "substrate": {"formula": "MgH2", "space_group": "P4_2/mnm", "lattice_lengths_A": [4.468, 4.468, 2.988], "face": "(101)", "cells_in_the_ending": 1, "outer_planes_before_relaxing": "H₂, Mg₂ at 0.8 Å, H₂ at 1.5 Å, H₂ at 2.5 Å", "hse06_gap_eV": 4.88, "spin_orbit_coupling_included": false, "bare_ionisation_energy_eV": 6.84, "bare_electron_affinity_eV": 1.96}, "film": {"formula": "Ta2Te3", "space_group": "C2/m", "lattice_lengths_A": [14.65, 3.519, 12.299], "face": "(20-1)", "cells_in_the_ending": 1, "outer_planes_before_relaxing": "Te, Te₂ at 0.8 Å, Ta at 1.9 Å, Ta at 2.3 Å", "bare_work_function_eV": 4.81}, "fit": "2 cells of Ta₂Te₃(20-1) on 3 of MgH₂(101), with [010] along [1-1-1], in 72.0 Å² and 184 atoms; the film is strained by +0.8% and −1.1% in the plane and +0.3% along its normal", "values": {"electron_barrier_eV": 3.04, "hole_barrier_eV": 1.84, "work_of_separation_J_per_m2": 0.24, "shortest_distance_across_A": 2.8, "interface_dipole_eV": -0.19}, "standard_errors": {}, "definitions": {"electron_barrier_eV": "The substrate's conduction edge less the Fermi level.", "hole_barrier_eV": "The Fermi level less the substrate's valence edge.", "work_of_separation_J_per_m2": "The energy to part the interface into two relaxed slabs, with the film still strained.", "shortest_distance_across_A": "The shortest distance between an atom of the substrate and one of the film.", "interface_dipole_eV": "How far joining raises the film's levels against the substrate's, from where a common vacuum level puts them."}, "search": ["the learned potential PET-MAD, with D3's dispersion, relaxed 32 placings, and has a work of separation of 0.44 J/m² for this one", "MgH₂ ends, before relaxing and in one cell of its face, in H₂, Mg₂ at 0.8 Å, H₂ at 1.5 Å, H₂ at 2.5 Å", "Ta₂Te₃ ends, before relaxing and in one cell of its face, in Te, Te₂ at 0.8 Å, Ta at 1.9 Å, Ta at 2.3 Å"], "other_endings": [], "bonding": "shortest distance across 2.80 Å (Te–H, the film's atom first); contacts within 1.17 times their covalent radii and 0.7 Å of both atoms' shortest: Te–Mg 2.8 per nm² at 3.17–3.19 Å", "structure": {"cell_A": [[4.468, 5.374, 0.0], [-8.935, 5.374, 0.0], [0.0, 0.0, 46.08]], "symbols": "H H Mg Mg H H H H Mg Mg H H H H Mg Mg H H H H Mg Mg H H H H Mg Mg H H H H Mg Mg H H H H Mg Mg H H H H Mg Mg H H H H Mg Mg H H H H Mg Mg H H H H Mg Mg H H H H Mg Mg H H H H Mg Mg H H H H Mg Mg H H H H Mg Mg H H H H Mg Mg H H H H Mg Mg H H H H Mg Mg H H H H Mg Mg H H H H Mg Mg H H H H Mg Mg H H H H Mg Mg H H H H Mg Mg H H H H Mg Mg H H Te Te Te Ta Ta Ta Ta Te Te Te Te Te Te Ta Ta Ta Ta Te Te Te Te Te Te Ta Ta Ta Ta Te Te Te Te Te Te Ta Ta Ta Ta Te Te Te", "substrate_atoms": 144, "positions_from_the_learned_potential_A": [[-7.55, 5.19, 6.51], [-3.62, 7.88, 6.51], [-4.29, 6.37, 7.33], [-2.41, 9.05, 7.33], [-1.39, 7.4, 7.98], [-5.31, 4.71, 7.98], [-3.09, 8.88, 9.09], [-3.6, 6.19, 9.09], [-4.5, 9.99, 9.77], [-2.2, 7.3, 9.77], [-1.38, 5.72, 10.53], [-0.86, 8.41, 10.53], [-3.08, 7.2, 11.51], [-3.62, 9.88, 11.51], [-4.47, 8.3, 12.25], [-2.23, 5.62, 12.25], [-5.83, 4.06, 13.01], [-0.87, 6.75, 13.01], [-3.11, 5.51, 13.98], [-3.6, 8.2, 13.98], [-4.47, 6.64, 14.74], [-2.23, 9.33, 14.74], [-1.36, 7.78, 15.49], [-5.34, 5.09, 15.49], [-3.11, 9.23, 16.46], [-3.6, 6.54, 16.46], [-4.47, 10.36, 17.22], [-2.23, 7.67, 17.22], [-1.36, 6.11, 17.98], [-5.34, 3.43, 17.98], [-3.11, 7.56, 18.95], [-8.06, 4.88, 18.95], [-4.47, 8.7, 19.7], [-2.23, 6.01, 19.7], [-5.87, 4.42, 20.44], [-0.84, 7.1, 20.42], [-3.08, 5.92, 21.44], [-3.66, 8.61, 21.45], [-4.48, 7.0, 22.2], [-6.75, 4.32, 22.19], [-1.45, 8.07, 22.81], [-0.77, 5.39, 22.77], [-3.08, 9.6, 24.01], [-3.72, 6.92, 23.96], [-4.63, 5.22, 24.63], [-2.15, 7.91, 24.59], [-1.56, 6.29, 25.16], [-5.27, 3.62, 25.31], [1.39, 5.19, 6.51], [0.84, 2.51, 6.51], [0.18, 0.99, 7.33], [2.06, 3.68, 7.33], [-5.86, 7.4, 7.98], [3.62, 4.71, 7.98], [1.37, 3.5, 9.09], [-8.07, 6.19, 9.09], [-0.03, 4.61, 9.77], [-6.67, 7.3, 9.77], [-5.85, 5.72, 10.53], [-5.33, 8.41, 10.53], [1.39, 1.83, 11.51], [0.85, 4.51, 11.51], [-0.0, 2.93, 12.25], [-6.7, 5.62, 12.25], [3.11, 4.06, 13.01], [-5.34, 6.75, 13.01], [-7.57, 5.51, 13.98], [0.87, 2.82, 13.98], [0.0, 1.27, 14.74], [2.23, 3.96, 14.74], [-5.83, 7.78, 15.49], [3.6, 5.09, 15.49], [1.36, 3.85, 16.46], [0.87, 1.16, 16.46], [-0.0, 4.98, 17.22], [-6.7, 7.67, 17.22], [-5.83, 6.11, 17.98], [-5.34, 8.8, 17.98], [1.36, 2.19, 18.95], [0.87, 4.88, 18.95], [0.0, 3.32, 19.7], [-6.7, 6.01, 19.7], [3.08, 4.42, 20.43], [-5.31, 7.1, 20.44], [-7.53, 5.92, 21.45], [0.85, 3.23, 21.45], [0.04, 1.64, 22.2], [2.25, 4.31, 22.19], [-5.9, 8.06, 22.9], [-5.31, 5.37, 22.86], [1.53, 4.3, 23.97], [0.82, 1.54, 24.02], [4.27, 5.25, 24.67], [-6.59, 7.95, 24.73], [-5.85, 6.37, 25.43], [-5.28, 9.07, 25.43], [-3.08, 5.19, 6.51], [-3.62, 2.51, 6.51], [0.18, 6.37, 7.33], [-2.41, 3.68, 7.33], [-1.39, 2.02, 7.98], [-0.84, 4.71, 7.98], [-3.09, 3.5, 9.09], [0.87, 6.19, 9.09], [-4.5, 4.61, 9.77], [-2.2, 1.92, 9.77], [3.09, 5.72, 10.53], [-0.86, 3.04, 10.53], [1.39, 7.2, 11.51], [-3.62, 4.51, 11.51], [-4.47, 2.93, 12.25], [2.23, 5.62, 12.25], [-1.36, 4.06, 13.01], [-0.87, 1.37, 13.01], [1.36, 5.51, 13.98], [-3.6, 2.82, 13.98], [0.0, 6.64, 14.74], [-2.23, 3.96, 14.74], [-1.36, 2.4, 15.49], [-0.87, 5.09, 15.49], [-3.11, 3.85, 16.46], [0.87, 6.54, 16.46], [-4.47, 4.98, 17.22], [-2.23, 2.3, 17.22], [3.11, 6.11, 17.98], [-0.87, 3.43, 17.98], [-3.11, 2.19, 18.95], [-3.6, 4.88, 18.95], [-4.47, 3.32, 19.7], [2.23, 6.01, 19.7], [-1.4, 4.42, 20.41], [-0.82, 1.72, 20.43], [1.42, 5.92, 21.44], [-3.64, 3.25, 21.43], [0.02, 7.03, 22.16], [-2.24, 4.34, 22.17], [-1.43, 2.7, 22.79], [3.69, 5.39, 22.85], [-3.03, 4.26, 23.96], [0.8, 6.99, 23.93], [-0.05, 5.33, 24.55], [-2.06, 2.63, 24.58], [-1.47, 1.07, 25.31], [-0.58, 3.68, 25.1], [-4.85, 5.95, 39.57], [0.47, 1.38, 38.8], [-3.23, 2.27, 38.72], [-5.23, 3.99, 37.62], [-6.05, 7.0, 37.26], [2.86, 6.22, 36.89], [-2.43, 3.87, 36.58], [-4.41, 5.59, 35.48], [0.81, 1.1, 35.35], [-2.83, 1.93, 34.63], [-6.24, 4.88, 32.2], [3.57, 5.68, 31.49], [-2.41, 3.9, 31.41], [-4.4, 5.64, 30.26], [-7.43, 5.99, 29.94], [-0.8, 2.45, 29.57], [-3.89, 2.84, 29.32], [-5.83, 4.55, 28.13], [1.59, 2.79, 28.0], [-2.09, 3.6, 27.38], [-2.62, 8.64, 39.57], [2.7, 4.06, 38.8], [-1.0, 4.96, 38.72], [-3.0, 6.68, 37.62], [-3.82, 9.69, 37.26], [0.63, 3.53, 36.89], [-0.19, 6.56, 36.58], [-2.17, 8.27, 35.48], [3.04, 3.79, 35.35], [-0.59, 4.62, 34.63], [-4.01, 7.57, 32.2], [1.28, 3.03, 31.47], [-0.18, 6.57, 31.42], [-2.19, 8.3, 30.25], [-5.24, 8.61, 29.91], [1.51, 5.2, 29.6], [-1.63, 5.54, 29.29], [-3.58, 7.22, 28.05], [3.92, 5.41, 28.05], [0.26, 6.25, 27.38]], "relaxed_positions_A": [[-7.55, 5.19, 6.51], [-3.62, 7.88, 6.51], [-4.29, 6.37, 7.33], [-2.41, 9.05, 7.33], [-1.39, 7.4, 7.98], [-5.31, 4.71, 7.98], [-3.09, 8.88, 9.09], [-3.6, 6.19, 9.09], [-4.5, 9.99, 9.77], [-2.2, 7.3, 9.77], [-1.38, 5.72, 10.53], [-0.86, 8.41, 10.53], [-3.08, 7.2, 11.51], [-3.62, 9.88, 11.51], [-4.47, 8.3, 12.25], [-2.23, 5.62, 12.25], [-5.83, 4.06, 13.01], [-0.87, 6.75, 13.01], [-3.11, 5.51, 13.98], [-3.6, 8.2, 13.98], [-4.47, 6.64, 14.74], [-2.23, 9.33, 14.74], [-1.36, 7.78, 15.49], [-5.34, 5.09, 15.49], [-3.11, 9.23, 16.46], [-3.6, 6.54, 16.46], [-4.47, 10.36, 17.22], [-2.23, 7.67, 17.22], [-1.36, 6.11, 17.98], [-5.34, 3.43, 17.98], [-3.11, 7.56, 18.95], [-8.06, 4.88, 18.95], [-4.47, 8.7, 19.7], [-2.23, 6.01, 19.7], [-5.85, 4.43, 20.45], [-0.84, 7.12, 20.44], [-3.09, 5.91, 21.44], [-3.63, 8.59, 21.44], [-4.46, 7.01, 22.18], [-6.74, 4.33, 22.18], [-1.4, 8.11, 22.83], [-0.81, 5.43, 22.82], [-3.07, 9.61, 23.99], [-3.68, 6.92, 23.95], [-4.62, 5.23, 24.61], [-2.12, 7.92, 24.56], [-1.54, 6.33, 25.26], [-5.31, 3.67, 25.37], [1.39, 5.19, 6.51], [0.84, 2.51, 6.51], [0.18, 0.99, 7.33], [2.06, 3.68, 7.33], [-5.86, 7.4, 7.98], [3.62, 4.71, 7.98], [1.37, 3.5, 9.09], [-8.07, 6.19, 9.09], [-0.03, 4.61, 9.77], [-6.67, 7.3, 9.77], [-5.85, 5.72, 10.53], [-5.33, 8.41, 10.53], [1.39, 1.83, 11.51], [0.85, 4.51, 11.51], [0.0, 2.93, 12.25], [-6.7, 5.62, 12.25], [3.11, 4.06, 13.01], [-5.34, 6.75, 13.01], [-7.57, 5.51, 13.98], [0.87, 2.82, 13.98], [0.0, 1.27, 14.74], [2.23, 3.96, 14.74], [-5.83, 7.78, 15.49], [3.6, 5.09, 15.49], [1.36, 3.85, 16.46], [0.87, 1.16, 16.46], [0.0, 4.98, 17.22], [-6.7, 7.67, 17.22], [-5.83, 6.11, 17.98], [-5.34, 8.8, 17.98], [1.36, 2.19, 18.95], [0.87, 4.88, 18.95], [0.0, 3.32, 19.7], [-6.7, 6.01, 19.7], [3.09, 4.43, 20.45], [-5.33, 7.12, 20.45], [-7.55, 5.91, 21.44], [0.86, 3.22, 21.44], [0.04, 1.64, 22.19], [2.23, 4.32, 22.18], [-5.84, 8.11, 22.9], [-5.34, 5.42, 22.87], [1.49, 4.29, 23.97], [0.85, 1.54, 24.01], [4.29, 5.25, 24.63], [-6.54, 7.94, 24.67], [-5.79, 6.41, 25.48], [-5.3, 9.11, 25.47], [-3.08, 5.19, 6.51], [-3.62, 2.51, 6.51], [0.18, 6.37, 7.33], [-2.41, 3.68, 7.33], [-1.39, 2.02, 7.98], [-0.84, 4.71, 7.98], [-3.09, 3.5, 9.09], [0.87, 6.19, 9.09], [-4.5, 4.61, 9.77], [-2.2, 1.92, 9.77], [3.09, 5.72, 10.53], [-0.86, 3.04, 10.53], [1.39, 7.2, 11.51], [-3.62, 4.51, 11.51], [-4.47, 2.93, 12.25], [2.23, 5.62, 12.25], [-1.36, 4.06, 13.01], [-0.87, 1.37, 13.01], [1.36, 5.51, 13.98], [-3.6, 2.82, 13.98], [0.0, 6.64, 14.74], [-2.23, 3.96, 14.74], [-1.36, 2.4, 15.49], [-0.87, 5.09, 15.49], [-3.11, 3.85, 16.46], [0.87, 6.54, 16.46], [-4.47, 4.98, 17.22], [-2.23, 2.3, 17.22], [3.11, 6.11, 17.98], [-0.87, 3.43, 17.98], [-3.11, 2.19, 18.95], [-3.6, 4.88, 18.95], [-4.47, 3.32, 19.7], [2.23, 6.01, 19.7], [-1.38, 4.43, 20.44], [-0.84, 1.74, 20.45], [1.41, 5.92, 21.44], [-3.61, 3.24, 21.44], [0.04, 7.03, 22.16], [-2.24, 4.34, 22.17], [-1.38, 2.73, 22.83], [3.65, 5.43, 22.86], [-3.02, 4.25, 24.0], [0.82, 6.98, 23.98], [-0.08, 5.32, 24.57], [-2.03, 2.61, 24.6], [-1.39, 1.09, 25.39], [-0.63, 3.71, 25.24], [-4.87, 5.94, 39.81], [0.45, 1.36, 39.04], [-3.25, 2.25, 38.97], [-5.25, 3.97, 37.86], [-6.07, 6.99, 37.5], [2.84, 6.2, 37.14], [-2.45, 3.86, 36.82], [-4.43, 5.57, 35.72], [0.79, 1.08, 35.59], [-2.85, 1.91, 34.87], [-6.26, 4.87, 32.45], [3.53, 5.67, 31.74], [-2.46, 3.89, 31.66], [-4.45, 5.64, 30.48], [-7.47, 5.94, 30.2], [-0.86, 2.49, 29.85], [-3.91, 2.79, 29.58], [-5.89, 4.56, 28.36], [1.56, 2.76, 28.3], [-2.11, 3.57, 27.62], [-2.64, 8.62, 39.81], [2.68, 4.05, 39.04], [-1.02, 4.94, 38.97], [-3.02, 6.66, 37.86], [-3.84, 9.67, 37.5], [0.61, 3.52, 37.14], [-0.21, 6.54, 36.82], [-2.19, 8.26, 35.72], [3.02, 3.77, 35.59], [-0.61, 4.6, 34.87], [-4.03, 7.55, 32.45], [1.26, 3.0, 31.72], [-0.23, 6.56, 31.68], [-2.22, 8.31, 30.48], [-5.25, 8.59, 30.19], [1.42, 5.21, 29.88], [-1.66, 5.5, 29.54], [-3.65, 7.25, 28.33], [3.83, 5.43, 28.33], [0.21, 6.23, 27.61]], "largest_force_eV_per_A": 0.064}, "run_times": ["structure search with the learned potential PET-MAD and D3 (184 atoms): 310 s on 16 vCPUs (AMD EPYC).", "r²SCAN+rVV10 potentials and edges of a bulk crystal in our DFT code (6 atoms): 4 s on 16 vCPUs (AMD EPYC).", "HSE06 band edges of a bulk crystal in our DFT code (6 atoms): 4 s on 16 vCPUs (AMD EPYC).", "r²SCAN+rVV10 relaxation of a slab in our DFT code, 3 runs (40 to 184 atoms): 23 to 201 s each on 16 vCPUs (AMD EPYC, Intel Xeon).", "r²SCAN+rVV10 single point of a slab in our DFT code, 3 runs (40 to 184 atoms): 42 to 245 s each on 16 vCPUs (AMD EPYC, Intel Xeon)."]}